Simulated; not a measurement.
{"film": "amorphous In–Ga oxide (In:Ga = 1:5)", "defect": "an oxygen vacancy", "series": "Oxygen vacancies in amorphous In–Ga oxide (In:Ga = 1:5), from site to site", "method": "Plane-wave PAW DFT in our DFT code, at the one k-point (¼, ¼, ¼) and at the film's own fixed lattice. r²SCAN found the structures, with the middle of a smooth cutoff at 330 eV in the searches and then at 540 eV. HSE06, DD-PBE0 and HISS are single points at those structures, at 510 eV. DD-PBE0 has 1/ε∞ = 0.298 of exact exchange, by the film's calculated ε∞, and HISS is a double range-separated hybrid. An even number of electrons was relaxed without spin, and then tested for a lower magnetic state in r²SCAN, but in the hybrids only at saddles with a narrow gap. \"HSE06, relaxed\" is no single point, but has each structure converged again in HSE06. At each charge DFT relaxed starting structures about the site, and for a full shell that stayed there a learned potential proposed more. The lowest form at the site was taken, which needn't be the lowest in the cell. Where hops were searched, it then settled, step by step, into any lower minimum that it reaches with its electrons kept, either over less than 0.2 eV or, if that minimum is no hop away, by a way no higher than its lowest hop. Values are for the settled form unless they say otherwise. A vacancy lies at that O site of the perfect film which is left over when all O are matched to those by the least movement, so it can move while trapped electrons stay on some of the same metals. An ionised one often settles at another site, and its main level then includes that move. Annealing, which wasn't done, would let an ionised one find lower sites and the glass close up further about it, and so raise its levels. A hop moves an O or H by over 1.5 Å to another site, or changes what an H is bonded to. It keeps any trapped electrons at every minimum and saddle on its way, and in r²SCAN has a barrier back of at least 0.15 eV. Its barrier is r²SCAN's highest saddle over the start, with no zero-point energy or correction for images. Where it has several, those within 0.1 eV of that one were tested too, and some lower ones, as where its prefactor is large. Its rate adds the waiting time over any of them that lengthens the wait by a quarter or more in some method. An untested one may still be the slowest. A rate is along that one way, and counts no time in any minimum but the start. A hop's end may fall further. A single hop may be undone, so these aren't the activation energies of diffusion. Climbing-image nudged elastic bands (NEBs) ran towards the likeliest neighbouring minima. A saddle was sought at each hump, and any that converged was relaxed down both sides, until saddles, or NEBs with no hump, joined the two ends, or a few rounds had run. The lowest hops found are given, with each sort of end in turn. Rates are from harmonic transition-state theory with quantum modes and no thermal expansion, times Skodje and Truhlar's tunnelling factor for a parabolic barrier. A prefactor is one saddle's rate divided by exp(−barrier/kT), so it includes the zero-point energy, which the barrier leaves out. Every method's rate has r²SCAN's prefactor, in which any other mode within 15 cm⁻¹ of zero counts as 15. The modes are the whole cell's, at the lower cutoff. Structures and charges are r²SCAN's. In, Ga and Zn count as bonded to O within 2.65, 2.35 and 2.5 Å, and to H within 2.45, 2.2 and 2.25. A bond to O is broken or made if it passes that by 0.15 Å on both sides. Coordinates are in Å from the O, the vacant site, the H or the middle of two H.", "film's_making": "The film is modelled by 8 cubic, periodic and stoichiometric cells of 180 atoms, with no surface and no hydrogen of their own. A learned potential cooled each from a melt, at 10 K/ps from 1,900 to 700 K, at no pressure. r²SCAN relaxed the cells to zero pressure, though a cube keeps a shear stress of about 1 GPa, and aged them: it put a vacancy (neutral, and +2) or a proton at each O, or a hydride beside each metal atom, relaxed, undid that and relaxed again, and kept any form that was over 0.04 eV lower with no O–O or metal–metal bond. A wider search can still find lower ones. A sputtered or ALD film isn't made so, and its structure may differ.", "known_errors": "At 34 sites r²SCAN's search was repeated with twice the effort and another seed. Of their 50 lowest barriers, 37 stayed within 0.05 eV. The rest moved by a median of 24%, and three several-fold, mostly as the defect began in another form. At the full cutoff and with opposite finite differences, 12 hops' r²SCAN prefactors moved by 0.08 of a decade (root mean square; 20%), but the harmonic approximation itself wasn't tested. Converged again in cells eight times as large, in r²SCAN at the lower cutoff, 61 barriers moved by 0.10 eV (root mean square; 12% of their mean), and most where the defect rearranges the film widely. Nine more had saddles whose filled level lay over r²SCAN's conduction edge or within 0.3 eV of it, and at least four of those ionised. Even with their electrons kept at the defect, the nine fell by 25% on average (17% in HSE06 at those structures), and two by over 75%. At the same structures, 31 r²SCAN barriers differed in VASP by 0.05 eV (root mean square; 6%). Against the RPA at the same structures, 36 barriers of defects with H were on average 12% lower in r²SCAN, and 7 to 8% in HSE06 and DD-PBE0, while HISS's scattered by 12%. For 24 of bare vacancies, the root mean square difference was 5% in HSE06 and DD-PBE0, 10% in r²SCAN and 14% in HISS. ", "lab_check": "We found no measured barrier or rate that is known to be this defect's, so these values are unchecked. Models of films' anneals and transistors' drift that were built on like calculations have missed their tests against measurements.", "cell": {"atoms": "In12 Ga60 O108", "side_Å": 13.06, "film's_density_g/cm³": 5.5}, "site": "cell 3, site 161 (Ga3), an O that was chosen at random, apart from its cell's others, but its defect then led to a lower form of the cell, in which it needn't be a typical one", "charges": [{"charge": "+2", "start": {"vacant_O_site_in_the_perfect_film,_which_isn't_the_chosen_one": {"its_metals_(and_how_many_O_each_has)": "Ga at 1.89 Å (5 O), Ga at 1.93 Å (5 O), In at 2.05 Å (5 O)", "Bader_charge_e": -1.33, "electron's_potential_energy_over_the_mean_at_O_eV": 0.41}}, "search": "21 relaxations at neighbouring places, 86 NEBs and 73 saddles", "hops": [{"hop": "the vacancy moves", "saddles_on_the_way": 2, "at_the_highest": "a rearrangement on the way", "film's_change": {"furthest_move": "O by 1.70 Å", "move_over_0.5_Å": "5 O and 1 Ga", "bonds_broken": "3 Ga–O", "bonds_made": "1 In–O and 4 Ga–O"}, "saddle": {"its_unstable_mode_moves_most": "O", "moving_O's_metals": "Ga at 1.78 Å (4 O), Ga at 1.79 Å (5 O)", "atoms_within_3.5_Å_of_the_moving_O_xyz": "O 0.00 0.00 0.00; Ga 0.88 1.00 -1.18; Ga 0.40 -1.45 0.98; O -1.56 -1.94 0.59; Ga -1.58 -1.74 -1.29; O -0.58 1.52 -2.30; O -0.65 -0.59 2.76; O 1.41 -2.54 -0.30; O 2.02 -0.21 -2.18; O -0.31 -1.48 -2.61; O -1.10 2.66 1.13; O 2.02 2.32 -0.62; O 1.76 -1.46 2.25; O 1.19 1.67 2.46; Ga -2.42 -1.01 2.04; Ga 1.39 -2.14 -2.16", "imaginary_wavenumber_cm⁻¹": 72}, "end": {"metals_about_the_emptied_site": "Ga3"}, "end_over_the_start_eV": {"r²SCAN": 0.45, "HSE06": 0.5, "DD-PBE0": 0.54, "HISS": 0.64, "HSE06, relaxed": 0.4}, "barrier_eV": {"r²SCAN": 0.6, "HSE06": 0.62, "DD-PBE0": 0.64, "HISS": 0.69, "HSE06, relaxed": 0.63}, "barrier's_range_across_methods": {"eV": 0.09, "percent_of_their_mean": 14}, "zero-point_change_eV": -0.02, "other_saddles_that_slow_it": [{"over_r²SCAN's_highest_eV": {"r²SCAN": -0.07, "HSE06": -0.06, "DD-PBE0": -0.05, "HISS": -0.04}, "imaginary_wavenumber_cm⁻¹": 88, "zero-point_change_eV": -0.02, "prefactor_THz": {"100 °C": 5.2, "250 °C": 5.0, "400 °C": 4.9}}], "rates": {"100 °C": {"prefactor_THz": 5.1, "log10_of_the_rate_per_second": {"r²SCAN": 4.5, "HSE06": 4.3, "DD-PBE0": 3.9, "HISS": 3.3, "HSE06, relaxed": 4.1}, "range_in_decades": 1.3}, "250 °C": {"prefactor_THz": 5.0, "log10_of_the_rate_per_second": {"r²SCAN": 6.8, "HSE06": 6.6, "DD-PBE0": 6.4, "HISS": 5.9, "HSE06, relaxed": 6.5}, "range_in_decades": 0.9}, "400 °C": {"prefactor_THz": 4.9, "log10_of_the_rate_per_second": {"r²SCAN": 8.1, "HSE06": 7.9, "DD-PBE0": 7.7, "HISS": 7.4, "HSE06, relaxed": 7.8}, "range_in_decades": 0.7}}, "notes": ["Its rates count the other saddle given too, while the barrier and the prefactor beside them are those of r²SCAN's highest alone. A height over it is from single points at both saddles, as the search left them, with spin tested only at a narrow gap. Relaxed HSE06 takes HSE06's."]}, {"hop": "the vacancy moves", "saddles_on_the_way": 4, "at_the_highest": "a rearrangement on the way", "film's_change": {"furthest_move": "O by 1.99 Å", "move_over_0.5_Å": "9 O and 2 Ga", "bonds_broken": "2 In–O and 5 Ga–O", "bonds_made": "1 In–O and 11 Ga–O"}, "saddle": {"its_unstable_mode_moves_most": "O", "moving_O's_metals": "Ga at 1.95 Å (5 O), Ga at 2.06 Å (5 O), In at 2.16 Å (5 O)", "atoms_within_3.5_Å_of_the_moving_O_xyz": "O 0.00 0.00 0.00; Ga 1.39 1.35 -0.21; Ga -1.62 1.27 -0.13; In -0.58 -1.16 1.73; O -0.18 2.25 -1.02; Ga 0.08 -1.47 -2.08; O -2.32 0.27 1.21; O 2.48 0.45 1.03; O -0.22 -2.65 -0.70; O 0.49 0.19 -2.79; O -2.29 0.70 -1.82; O 1.39 -2.15 1.88; In 2.71 -1.79 0.38; O 0.22 0.14 3.29; Ga -0.81 1.50 -2.89; O 2.71 1.21 -1.57", "imaginary_wavenumber_cm⁻¹": 85}, "end": {"metals_about_the_emptied_site": "Ga3"}, "end_over_the_start_eV": {"r²SCAN": 1.32, "HSE06": 1.44, "DD-PBE0": 1.51, "HISS": 1.76, "HSE06, relaxed": 1.45}, "barrier_eV": {"r²SCAN": 1.49, "HSE06": 1.61, "DD-PBE0": 1.68, "HISS": 1.91, "HSE06, relaxed": 1.62}, "barrier's_range_across_methods": {"eV": 0.41, "percent_of_their_mean": 25}, "zero-point_change_eV": -0.07, "rates": {"100 °C": {"prefactor_THz": 96.0, "log10_of_the_rate_per_second": {"r²SCAN": -6.1, "HSE06": -7.7, "DD-PBE0": -8.7, "HISS": -11.7, "HSE06, relaxed": -7.8}, "range_in_decades": 5.6}, "250 °C": {"prefactor_THz": 74.0, "log10_of_the_rate_per_second": {"r²SCAN": -0.5, "HSE06": -1.6, "DD-PBE0": -2.3, "HISS": -4.5, "HSE06, relaxed": -1.7}, "range_in_decades": 4.0}, "400 °C": {"prefactor_THz": 66.0, "log10_of_the_rate_per_second": {"r²SCAN": 2.7, "HSE06": 1.8, "DD-PBE0": 1.2, "HISS": -0.4, "HSE06, relaxed": 1.7}, "range_in_decades": 3.1}}}, {"hop": "the vacancy moves", "saddles_on_the_way": 4, "at_the_highest": "a rearrangement on the way", "film's_change": {"furthest_move": "O by 1.78 Å", "move_over_0.5_Å": "8 O, 1 In and 4 Ga", "bonds_broken": "3 In–O and 5 Ga–O", "bonds_made": "2 In–O and 7 Ga–O"}, "saddle": {"its_unstable_mode_moves_most": "O", "moving_O's_metals": "Ga at 1.80 Å (4 O), In at 2.06 Å (5 O)", "atoms_within_3.5_Å_of_the_moving_O_xyz": "O 0.00 0.00 0.00; Ga -0.16 1.63 -0.73; In 0.93 -1.74 -0.57; O 0.54 2.51 0.83; Ga 1.92 1.38 1.33; O -0.31 -2.56 0.91; In -1.91 -1.35 1.54; O -1.31 0.38 2.57; O 1.05 1.76 -2.16; O 3.03 0.99 -0.14; O 1.86 -0.99 -2.42; Ga 2.52 0.66 -1.92; O -1.71 2.58 -1.09; O -1.86 -2.26 -1.56; O 1.73 0.34 2.85; O -1.19 0.51 -3.13", "imaginary_wavenumber_cm⁻¹": 118}, "end": {"metals_about_the_emptied_site": "InGa2"}, "end_over_the_start_eV": {"r²SCAN": 1.11, "HSE06": 1.06, "DD-PBE0": 1.07, "HISS": 1.16, "HSE06, relaxed": 1.07}, "barrier_eV": {"r²SCAN": 1.51, "HSE06": 1.45, "DD-PBE0": 1.47, "HISS": 1.55, "HSE06, relaxed": 1.46}, "barrier's_range_across_methods": {"eV": 0.09, "percent_of_their_mean": 6}, "zero-point_change_eV": 0.03, "rates": {"100 °C": {"prefactor_THz": 0.38, "log10_of_the_rate_per_second": {"r²SCAN": -8.8, "HSE06": -8.0, "DD-PBE0": -8.2, "HISS": -9.3, "HSE06, relaxed": -8.1}, "range_in_decades": 1.3}, "250 °C": {"prefactor_THz": 0.44, "log10_of_the_rate_per_second": {"r²SCAN": -2.9, "HSE06": -2.3, "DD-PBE0": -2.5, "HISS": -3.2, "HSE06, relaxed": -2.4}, "range_in_decades": 0.9}, "400 °C": {"prefactor_THz": 0.47, "log10_of_the_rate_per_second": {"r²SCAN": 0.4, "HSE06": 0.8, "DD-PBE0": 0.7, "HISS": 0.1, "HSE06, relaxed": 0.7}, "range_in_decades": 0.7}}}]}, {"charge": "0", "start": {"vacant_O_site_in_the_perfect_film": {"its_metals_(and_how_many_O_each_has)": "Ga at 1.86 Å (4 O), Ga at 1.91 Å (5 O), Ga at 1.99 Å (5 O)", "Bader_charge_e": -1.32, "electron's_potential_energy_over_the_mean_at_O_eV": -0.04}, "trapped_electrons": {"of_the_highest_filled_level": "Ga with 3 O has 22% (and gains 0.69 e), Ga with 3 O has 19% (and gains 0.56 e)", "closest_of_those_metals": "Ga–Ga at 2.59 Å, against 3.28 in the perfect film"}}, "search": "16 relaxations at neighbouring places, 14 NEBs and 15 saddles", "ionising": "It can give electrons to the conduction band. In r²SCAN the lowest such way found has its top 0.77 eV over the start. That is only an upper bound, and has no rate, since the band lies well over its true edge at this k-point. That way is lower than any hop that was found at this charge, so in r²SCAN it would probably ionise first.", "hops": [{"hop": "the vacancy moves", "saddles_on_the_way": 1, "film's_change": {"furthest_move": "O by 3.90 Å", "move_over_0.5_Å": "1 O", "bonds_broken": "1 In–O and 2 Ga–O", "bonds_made": "3 Ga–O"}, "saddle": {"its_unstable_mode_moves_most": "O", "moving_O's_metals": "Ga at 1.84 Å (4 O), In at 2.15 Å (6 O), Ga at 2.30 Å (4 O), Ga at 2.34 Å (4 O)", "atoms_within_3.5_Å_of_the_moving_O_xyz": "O 0.00 0.00 0.00; Ga -0.28 -1.51 -1.00; In 1.03 1.82 0.48; Ga -2.03 1.05 0.20; Ga 1.00 -1.32 1.65; O -0.92 1.74 1.61; O -0.24 -2.47 0.64; O 1.06 -1.52 -2.31; O 0.44 -0.20 3.05; Ga -1.40 0.27 2.79; O 1.06 2.79 -1.50; O -1.53 -2.31 -2.09; O -2.02 2.81 -0.51", "imaginary_wavenumber_cm⁻¹": 359}, "end": {"trapped_electrons": {"of_the_highest_filled_level": "Ga with 3 O has 26% (and gains 0.76 e), In with 5 O has 12% (and gains 0.36 e)", "closest_of_those_metals": "Ga–In at 2.93 Å, against 3.34 in the perfect film"}, "metals_about_the_emptied_site": "InGa2"}, "end_over_the_start_eV": {"r²SCAN": 0.01, "HSE06": 0.0, "DD-PBE0": 0.05, "HISS": 0.17, "HSE06, relaxed": 0.0}, "barrier_eV": {"r²SCAN": 2.76, "HSE06": 3.04, "DD-PBE0": 3.23, "HISS": 3.59, "HSE06, relaxed": 3.04}, "barrier's_range_across_methods": {"eV": 0.84, "percent_of_their_mean": 27}, "zero-point_change_eV": -0.1, "rates": {"100 °C": {"prefactor_THz": 1500.0, "log10_of_the_rate_per_second": {"HSE06": -25.8, "DD-PBE0": -28.5, "HISS": -33.4, "HSE06, relaxed": -25.8}, "range_in_decades": 7.5}, "250 °C": {"prefactor_THz": 1000.0, "log10_of_the_rate_per_second": {"HSE06": -14.2, "DD-PBE0": -16.1, "HISS": -19.6, "HSE06, relaxed": -14.2}, "range_in_decades": 5.4}, "400 °C": {"prefactor_THz": 870.0, "log10_of_the_rate_per_second": {"HSE06": -7.8, "DD-PBE0": -9.3, "HISS": -12.0, "HSE06, relaxed": -7.8}, "range_in_decades": 4.2}}, "notes": ["At the saddle, in r²SCAN, the highest filled level lies over the conduction edge or within 0.3 eV of it, so in a larger cell the band may take its electrons.", "At the saddle, in HSE06, DD-PBE0 and HISS, two electrons are unpaired, though the structure was found without spin."]}]}], "note_on_the_runs": "A run of rough relaxations has up to four, with the time of all and the steps of the longest.", "run_times": ["rough r²SCAN relaxations of a search, in our DFT code, 24 runs (179 atoms): 229 to 1,475 s each on 4 vCPUs (AMD EPYC, Intel Xeon).", "rough r²SCAN bands, with their saddles and descents, in our DFT code, 80 runs (179 atoms): 181 to 7,165 s each on 8 vCPUs (AMD EPYC, Intel Xeon).", "rough r²SCAN bands, with their saddles and descents, in our DFT code, 60 runs (179 atoms): 198 to 3,964 s each on 4 vCPUs (AMD EPYC, Intel Xeon).", "rough r²SCAN bands, with their saddles and descents, in our DFT code, 44 runs (179 atoms): 11 to 48 s each on one H100.", "r²SCAN saddle search and single point, in our DFT code, 3 runs (179 atoms): 306 to 327 s each on 8 vCPUs (AMD EPYC).", "single points in HSE06, DD-PBE0, HISS, with the search for lower states, in our DFT code, 8 runs (179 atoms): 38 to 280 s each on one H100.", "HSE06 saddle search and single point, in our DFT code, 4 runs (179 atoms): 29 to 37 s each on one H100.", "r²SCAN relaxation and single point, in our DFT code, 2 runs (179 atoms): 172 to 264 s each on 8 vCPUs (AMD EPYC).", "HSE06 relaxation and single point, in our DFT code, 4 runs (179 atoms): 21 to 24 s each on one H100.", "the whole cell's rough r²SCAN force constants, by finite differences, in our DFT code, 8 runs (179 atoms): 179 to 224 s each on one H100.", "r²SCAN relaxation and single point, in our DFT code, 2 runs (179 atoms): 13 to 18 s each on one H100.", "r²SCAN saddle search and single point, in our DFT code, 2 runs (179 atoms): 18 to 23 s each on one H100.", "single points in r²SCAN, HSE06, DD-PBE0, HISS, with the search for lower states, in our DFT code, 4 runs (179 atoms): 41 to 45 s each on one H100."]}